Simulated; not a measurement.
{"formula": "YMn2GaC", "space_group": "Cmcm", "property": "plasma frequency and Fermi velocity", "method": {"name": "r²SCAN", "program": "The DFT code and BoltzTraP2 26.3.1", "known_error": "In our tests on 28 metals, its plasma frequencies missed the measured ones by 13% in the median and were mostly too high, most of all in the magnets Fe and FeSn, at 1.7 and 2.6 times the measured."}, "notes": ["BoltzTraP2 interpolated the bands from 315 irreducible k-points. The sums over the Fermi surface are at 300 K, without spin–orbit coupling. The plasma frequency is Drude's, unscreened. All electrons are taken to have one mean free path λ, which isn't calculated. Correlations that make electrons heavier are left out.", "These are the figures of the magnetic order that is given, and can change much with that order.", "The remaining notes are on the crystal's structure and ground state.", "r²SCAN can give a metal moments that are too large, or that the real one lacks, and can choose the wrong order."], "values": {"plasma_frequency_eV": 1.97, "rms_fermi_velocity_1e5_m_per_s": 2.71, "resistivity_times_mean_free_path_1e-16_ohm_m2": 35.9, "lowest_plasma_frequency_eV": 1.38, "highest_plasma_frequency_eV": 2.28, "resistivity_times_mean_free_path_along_best_axis_1e-16_ohm_m2": 26.3, "resistivity_times_mean_free_path_along_worst_axis_1e-16_ohm_m2": 70.5}, "structure": {"cell": {"a": 3.805, "b": 10.936, "c": 7.323}, "sites": [["Y", "4c", 0, 0.4561, 0.25], ["Mn", "8f", 0, 0.1654, 0.06], ["Ga", "4c", 0, 0.7374, 0.25], ["C", "4a", 0, 0, 0]], "relaxed_in": "r²SCAN", "starting_structure": "a guess, made by putting other elements into a structure that a learned potential had relaxed, and scaling its cell"}, "ground_state": {"method": "r²SCAN", "program": "dft", "energy_above_hull_meV_per_atom": 58, "magnetic_order": "antiferromagnetic"}, "notes_on_the_results": {"notes": ["The plasma frequency is 2.28 eV along a, 2.14 along c and 1.38 along b, with a root mean square of 1.97. On their own k-mesh, these sums have 0.31 states per eV and atom at the Fermi level.", "The resistivity times λ is 26.3 × 10⁻¹⁶ Ω m² along a, 31.8 along c and 70.5 along b, with a harmonic mean of 35.9."]}, "run_times": {"this_property": ["r²SCAN single point with band energies, 5 runs (20 atoms, 400 k-points, spin-polarised): from 35 s (bands at 60 k-points) to 2.1 min (bands at 320 k-points) on 16 vCPUs, summing to 6.1 min.", "BoltzTraP2, band interpolation and Boltzmann transport, 3 runs (20 atoms, 16 bands): from 4 s (60 irreducible k-points) to 5 s (135 irreducible k-points) on 4 vCPUs (AMD EPYC), summing to 13 s.", "Together these used 98 vCPU-minutes."]}}